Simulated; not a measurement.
{"formula": "BaAu2GeS4", "space_group": "C222_1", "property": "effective masses", "method": {"name": "r²SCAN without spin–orbit coupling or phonons, as the bare bands' conductivity masses, averaged over each edge's carriers at 300 K", "program": "The DFT code and BoltzTraP2 26.3.1", "known_error": "In our tests against HSE06 with spin–orbit coupling, r²SCAN's mean masses were 8% off for the electrons of 12 semiconductors and 13% off for the holes of nine, which were mostly too light."}, "notes": ["A carrier's mass is the harmonic mean over directions.", "The distance to the next band is the least at one k-point, among the states within 0.1 eV of the edge.", "Spin–orbit coupling on its heavy atoms can change the masses markedly.", "Coordinates of k are in the reciprocal axes of the conventional cell.", "The remaining notes are on the crystal's structure and ground state.", "The gap in r²SCAN is typically 20 to 30% too narrow, by our tests."], "values": {"electron_mass_mₑ": 0.36, "electron_masses_by_direction_mₑ": {"along a": 0.3, "along c": 0.31, "along b": 0.57}, "electron_density_of_states_mass_mₑ": 0.37, "effective_density_of_conduction_states_at_300_K_per_cm3": 5.6e+18, "conduction_bottom_at": "Γ", "distance_to_the_next_conduction_band_eV": 0.81, "hole_mass_mₑ": 0.56, "hole_masses_by_direction_mₑ": {"along c": 0.43, "along b": 0.48, "along a": 1.0}, "hole_density_of_states_mass_mₑ": 0.57, "effective_density_of_valence_states_at_300_K_per_cm3": 1.1e+19, "valence_top_at": "zone-boundary point k = (0, 1, 0)", "distance_to_the_next_valence_band_eV": 0.55}, "structure": {"cell": {"a": 6.471, "b": 11.122, "c": 11.096}, "sites": [["Ba", "4b", 0, 0.2272, 0.25], ["Au", "8c", 0.0207, 0.0925, 0.5932], ["Ge", "4a", 0.4791, 0, 0], ["S", "8c", 0.1806, 0.335, 1], ["S", "8c", 0.2167, 0.4903, 0.3324]], "relaxed_in": "r²SCAN", "starting_structure": "a guess, made by putting other elements into another crystal's structure, and relaxing or resizing it with learned potentials"}, "ground_state": {"method": "r²SCAN", "program": "dft", "energy_above_hull_meV_per_atom": 0, "magnetic_order": "none"}, "run_times": {"this_property": ["r²SCAN single point with band energies, 6 runs (16 atoms, 24 k-points): from 12 s (bands at 32 k-points) to 50 s (bands at 320 k-points) on 16 vCPUs (AMD EPYC), summing to 3.5 min.", "BoltzTraP2, band interpolation and Boltzmann transport (16 atoms, 3 bands, 409 irreducible k-points): 8 s on 4 vCPUs (Intel Xeon).", "Together these used 56 vCPU-minutes."]}}